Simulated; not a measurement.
{"series": "Adsorption of O2 on TiN(111)", "what_changes": "how the surface is ended", "about": "These values are gathered from the members' own records, and the series may have further members that aren't given here. A pair of members is compared in the methods that have both. The methods disagree on it if two put it in opposite orders, each by more than any stated margin, and it's otherwise too close to tell if one is within that margin. Signs are counted likewise. A percentage is null where the mean size is within the margin. Agreement between methods doesn't show that they're right.", "quantities": [{"quantity": "adsorption energy, in eV", "methods_and_checks": ["Plane-wave PAW DFT, with one adsorbate in a periodic slab's cell. A learned potential proposed the poses, r²SCAN+rVV10 relaxed the best, and the other functionals took its lowest structure, which they relaxed again on metals and left as it was elsewhere, so another form may be lower in them. Each value is for the lowest structure found in which the adsorbate stays whole, counted from the clean slab and the free adsorbate, and is negative for binding. A member that reacted in every start, or in effect in its lowest structure, is missing. Reactions weren't searched for and no barrier was calculated, so a member with no remark on a lower product may be only metastable too. Members can also differ in their cell, as each one's coverage shows, and unlike surfaces in their slab's thickness and in how fully they're ended."], "members": [{"member": "TiN(111), with a full layer of F in the places of the next N", "note": "1.1 per nm²; O bonded to the surface's Ti at 2.03 Å, with 4 Ti–F bonds of the slab opened; its class is unchecked against measurements", "r²SCAN+rVV10": -2.47, "rev-vdW-DF2": -2.06, "vdW-DF2": -2.13, "RPBE": -1.14}, {"member": "TiN(111), with a full layer of NH in the places of the next N", "note": "1.1 per nm²; O bonded to the surface's Ti at 1.84 Å, with 3 Ti–N bonds of the slab opened; its class is unchecked against measurements", "r²SCAN+rVV10": -1.85, "rev-vdW-DF2": -1.66, "vdW-DF2": -2.55, "RPBE": -1.55}, {"member": "TiN(111), with a full layer of O in the places of the next N", "note": "1.1 per nm²; O bonded to the surface's Ti at 1.79 Å, with 3 Ti–N bonds of the slab opened; the search also met a lower product of a reaction, at -4.49 eV in r²SCAN+rVV10; its class is unchecked against measurements", "r²SCAN+rVV10": -2.19, "rev-vdW-DF2": -2.08, "vdW-DF2": -3.04, "RPBE": -2.0}, {"member": "TiN(111), with a full layer of O in the places of the next N, and H on one O in three", "note": "1.1 per nm²; O bonded to the surface's Ti at 1.81 Å, with 3 Ti–N bonds of the slab opened; the search also met a lower product of a reaction, at -2.66 eV in r²SCAN+rVV10; its class is unchecked against measurements", "r²SCAN+rVV10": -2.37, "rev-vdW-DF2": -2.24, "vdW-DF2": -3.13, "RPBE": -2.15}], "agreement": {"margin": 0.05, "all methods": {"on_each_member's_sign": {"agree": 4, "disagree": 0}, "on_each_pair's_order": {"agree": 3, "disagree": 3}}, "rev-vdW-DF2 against r²SCAN+rVV10": {"on_each_member's_sign": {"agree": 4, "disagree": 0}, "on_each_pair's_order": {"agree": 4, "disagree": 1, "too_close_to_tell": 1}, "mean_difference": 0.21, "mean_absolute_difference_as_percent_of_the_mean_size": 9.5, "mean_absolute_difference_in_changes_between_members_as_percent_of_their_mean_size": 47.1}, "vdW-DF2 against r²SCAN+rVV10": {"on_each_member's_sign": {"agree": 4, "disagree": 0}, "on_each_pair's_order": {"agree": 3, "disagree": 3}, "mean_difference": -0.492, "mean_absolute_difference_as_percent_of_the_mean_size": 29.8, "mean_absolute_difference_in_changes_between_members_as_percent_of_their_mean_size": 177.9}, "RPBE against r²SCAN+rVV10": {"on_each_member's_sign": {"agree": 4, "disagree": 0}, "on_each_pair's_order": {"agree": 3, "disagree": 3}, "mean_difference": 0.51, "mean_absolute_difference_as_percent_of_the_mean_size": 23.0, "mean_absolute_difference_in_changes_between_members_as_percent_of_their_mean_size": 171.6}}}]}